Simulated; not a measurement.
{"property": "segregation of a dopant, solute or vacancy to a planar fault", "host": "Ta", "host_structure": "bcc", "fault": "top of the slip by 1/2[1 -1 1] on (1 1 0)", "guest": "Ti on a site of Ta", "series": ["Guests on sites of Ta at the top of the slip by 1/2[1 -1 1] on (1 1 0) in bcc Ta"], "definition": "A segregation energy is that of the cell with the guest at a site, less that with it at the reference, 10.6 Å from the fault's middle. A negative one means that the fault binds the guest. The crystal has slipped by 0.50 of the vector, where its energy is highest, so a negative one lowers the barrier to slip.", "method": "r²SCAN, with plane waves and PAW, in a fixed periodic cell of 108 sites, in which the faults lie 21 Å apart and the guest 9.3 Å from its images. The learned potential PET-MAD, which knows no charge, relaxed 15 starts, with the guest or its neighbours pushed off each site. r²SCAN relaxed every atom, from each ideal site, keeping each start's symmetry, with each atomic plane's centre held sideways. The plane waves faded out smoothly about a cutoff of 360 eV, with Gaussian smearing of 0.2 eV, and energies are taken to zero width. It was relaxed on 4×3×1 k-points, and its energy is on 7×6×2 (generalised). The DFT code's search for lower electronic states ran on each final structure, on the coarser mesh, and included magnetic ones. PBEsol and RPBE repeated the main sites as single points on r²SCAN's structures, at 330 and 330 eV. The structures were scaled by 0.993 for PBEsol and 1.010 for RPBE, which brings the pure host to that functional's own volume. There is no spin–orbit coupling, and no vibration or temperature. Neighbours are listed out to 3.49 Å, or to 1.22 times the nearest one's distance if that is more.", "known_errors": "These segregation energies haven't been checked against measurements. Wider or longer cells, or denser k-meshes, moved the energies of ten substitutional solutes in nonmagnetic elemental metals by 0.005 eV (5%) on average, and at most by 0.02. Larger cells weren't tried in compounds. A search with three times the starts and no symmetry changed one of 13 cases drawn at random, none of them an interstitial, by over 0.01 eV. That was Ni in TiN, by 0.06, which can leave its site in several directions. A metal's expansion is an estimate, corrected by the finer mesh's stress and a guessed stiffness, and can differ by 0.05 Å from its relaxed structure's.", "segregation_energy_on_the_site_nearest_the_fault's_middle_eV": {"r2SCAN": -0.126, "PBEsol": -0.135, "RPBE": -0.12}, "agreement": "The methods agree on the sign. They span 0.015, or 12% of their mean size.", "sites": [{"height_ang": -1.24, "segregation_energy_eV": {"r2SCAN": -0.126, "PBEsol": -0.135, "RPBE": -0.12}, "r2SCAN": {"without_the_guest": {"neighbours_ang": "6 Ta at 2.863, 2 Ta at 2.870, 2 Ta at 3.305, 2 Ta at 3.312", "bader_charge_e": -0.02}, "neighbours_ang": "2 Ta at 2.835, 1 Ta at 2.861, 2 Ta at 2.866, 1 Ta at 2.871, 2 Ta at 2.878, 1 Ta at 3.264, 1 Ta at 3.269, 2 Ta at 3.289", "move_off_the_site_ang": 0.05, "bader_charge_e": 0.98, "segregation_on_the_coarser_mesh_eV": -0.116}}, {"height_ang": -3.59, "segregation_energy_eV": {"r2SCAN": -0.035, "PBEsol": -0.037, "RPBE": -0.033}, "r2SCAN": {"without_the_guest": {"neighbours_ang": "2 Ta at 2.848, 4 Ta at 2.862, 2 Ta at 2.870, 2 Ta at 3.292, 2 Ta at 3.305, 2 Ta at 3.312", "bader_charge_e": 0.02}, "neighbours_ang": "2 Ta at 2.851, 4 Ta at 2.869, 2 Ta at 2.882, 2 Ta at 3.271, 2 Ta at 3.285, 2 Ta at 3.300", "move_off_the_site_ang": 0.01, "bader_charge_e": 1.06, "segregation_on_the_coarser_mesh_eV": -0.033}}, {"height_ang": -5.91, "segregation_energy_eV": {"r2SCAN": 0.01}, "r2SCAN": {"without_the_guest": {"neighbours_ang": "2 Ta at 2.848, 4 Ta at 2.862, 2 Ta at 2.867, 2 Ta at 3.292, 4 Ta at 3.307", "bader_charge_e": 0.01}, "neighbours_ang": "2 Ta at 2.851, 4 Ta at 2.867, 2 Ta at 2.873, 2 Ta at 3.273, 4 Ta at 3.291", "move_off_the_site_ang": 0.0, "bader_charge_e": 1.05, "segregation_on_the_coarser_mesh_eV": 0.012}}, {"height_ang": -8.25, "segregation_energy_eV": {"r2SCAN": 0.0}, "r2SCAN": {"without_the_guest": {"neighbours_ang": "6 Ta at 2.862, 2 Ta at 2.867, 6 Ta at 3.306", "bader_charge_e": 0.0}, "neighbours_ang": "6 Ta at 2.868, 2 Ta at 2.873, 5 Ta at 3.289, 1 Ta at 3.292", "move_off_the_site_ang": 0.0, "bader_charge_e": 1.05, "segregation_on_the_coarser_mesh_eV": 0.006}}, {"height_ang": -10.59, "role": "the reference", "stands_at_eV": 0.0, "r2SCAN": {"without_the_guest": {"neighbours_ang": "8 Ta at 2.862, 6 Ta at 3.305", "bader_charge_e": 0.0}, "neighbours_ang": "8 Ta at 2.869, 6 Ta at 3.288", "move_off_the_site_ang": 0.0, "bader_charge_e": 1.05}}], "change_in_the_fault's_energy_for_each_percent_of_those_sites_mJ_per_m2": {"about": "It's an estimate for dilute guests spread at random, with no segregation. One part sums the energies on the 6 atomic planes of Ta nearest the fault, and is uncertain by about 0.6, from the reference alone. The other is from the fault's own stress, as each per cent changes the lattice by −0.017%, taken as alike along all axes.", "r2SCAN": -6.5, "its_parts": {"from_the_sites": -6.3, "from_the_lattice": -0.2}}, "relaxation_volume_at_the_reference_from_the_cell's_pressure_r2SCAN_ang3": -0.9, "clean_fault_r2SCAN": {"energy_mJ_per_m2": 765, "expansion_along_the_normal_ang": 0.14, "volume_for_each_site_ang3": 18.17}, "perfect_crystal_r2SCAN": {"space_group": "Im-3m (229)", "unstrained_cell_to_which_the_indices_refer": {"a_ang": 3.305, "b_ang": 3.305, "c_ang": 3.305, "alpha": 90.0, "beta": 90.0, "gamma": 90.0}, "bulk_modulus_at_fixed_shape_and_sites_GPa": 200}, "structures_r2SCAN": {"about": "The atoms are those nearest the guest, in Å from it, with z along the fault's normal.", "cell_ang": [[7.633, -5.397, 0.0], [1.908, 10.794, 0.0], [-1.431, 0.0, 21.175]], "at_a_height_of_-1.24_ang": ["Ti 0.000 0.000 0.000", "Ta -0.958 -1.345 -2.305", "Ta 0.954 1.352 -2.303", "Ta 2.860 -0.010 0.046", "Ta 0.950 -2.703 0.048", "Ta -2.865 0.018 0.045", "Ta -0.954 2.708 0.050", "Ta 1.419 0.015 2.503", "Ta -1.424 -0.006 2.502", "Ta 1.899 -1.345 -2.290", "Ta -1.903 1.351 -2.289", "Ta -1.909 -2.676 0.045", "Ta 1.904 2.684 0.046", "Ta -0.484 -2.705 2.533", "Ta 0.480 2.712 2.535", "Ta 2.378 -2.685 2.528", "Ta -2.384 2.694 2.528", "Ta -0.002 0.003 -4.622", "Ta -0.002 -4.046 -2.296", "Ta 3.814 1.352 -2.301", "Ta -0.004 4.052 -2.295", "Ta -3.820 -1.345 -2.302", "Ta -3.818 2.702 0.049", "Ta -4.287 0.003 2.532", "Ta -3.343 -2.708 2.530", "Ta 3.340 2.713 2.531", "Ta 0.478 -1.343 4.868", "Ta -0.483 1.349 4.868"], "at_the_reference": ["Ti 0.000 0.000 0.000", "Ta 0.957 1.352 -2.342", "Ta 2.868 0.000 0.000", "Ta -0.957 -1.352 2.342", "Ta -2.868 0.000 0.000", "Ta -0.957 2.705 0.000", "Ta 0.956 1.352 2.343", "Ta -0.956 -1.352 -2.343", "Ta 0.957 -2.705 0.000", "Ta -1.898 1.343 2.324", "Ta -1.898 1.343 -2.324", "Ta 1.898 -1.343 2.324", "Ta 1.898 -1.343 -2.324", "Ta 1.899 2.685 0.000", "Ta -1.899 -2.685 0.000", "Ta -0.001 4.049 2.336", "Ta -0.001 4.048 -2.336", "Ta 3.817 1.348 2.336", "Ta 3.817 1.349 -2.336", "Ta -3.817 -1.349 2.336", "Ta -3.817 -1.348 -2.336", "Ta 0.001 -4.048 2.336", "Ta 0.001 -4.049 -2.336", "Ta 3.816 -2.699 0.000", "Ta 0.000 0.000 -4.678", "Ta 0.000 0.000 4.678"]}, "run_times": ["r²SCAN relaxation of the perfect crystal, in the DFT code (1 atoms): 18 s on 8 vCPUs (AMD EPYC).", "r²SCAN single points of the perfect crystal, in the DFT code (9 atoms): 131 s on 8 vCPUs (AMD EPYC).", "r²SCAN relaxations and single points along a slip, in the DFT code (9 atoms): 742 s on 16 vCPUs (AMD EPYC).", "a search of a guest's sites and forms on the learned potential PET-MAD (108 atoms): 34 s on 16 vCPUs (AMD EPYC).", "r²SCAN runs of the wide cell without a guest, in the DFT code, 2 runs (108 atoms): 374 to 974 s each on 16 vCPUs (AMD EPYC, Intel Xeon).", "r²SCAN relaxation and single point of a guest at one site, in the DFT code, 3 runs (108 atoms): 3,441 to 5,336 s each on 16 vCPUs (AMD EPYC 9755, Intel Xeon).", "r²SCAN relaxation and single point of a guest at one site, in the DFT code, 2 runs (108 atoms): 77 s each on one H100.", "PBEsol search for the perfect crystal's volume, in the DFT code (1 atoms): 7 s on 8 vCPUs (AMD EPYC).", "PBEsol single points on r²SCAN's structures, in the DFT code, 3 runs (108 atoms): 1,279 to 1,398 s each on 16 vCPUs (AMD EPYC 9755, Intel Xeon 6975P-C).", "RPBE search for the perfect crystal's volume, in the DFT code (1 atoms): 6 s on 8 vCPUs (AMD EPYC).", "RPBE single points on r²SCAN's structures, in the DFT code, 3 runs (108 atoms): 1,468 to 3,756 s each on 16 vCPUs (AMD EPYC 9755, Intel Xeon)."]}